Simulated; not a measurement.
{"material": "P6₃/mmc MoTe₂(0001) on Pnma TaVO₅(010)", "family": "junctions of semiconductors and insulators", "design": {"substrate": "TaVO5", "film": "MoTe2", "fit": 1}, "method": "One abrupt interface between two stoichiometric slabs in vacuum, at 0 K, with the film strained to the substrate. Indices are on the axes of each space group's standard setting. Each crystal was relaxed beforehand in r²SCAN+rVV10 in VASP. The learned potential PET-MAD ranked its faces and endings, and with D3 chose the arrangement, and but for magnetic metals and some other magnets set the film's thinning and inner displacements and each slab's far face, which DFT holds as they are. r²SCAN+rVV10 in our DFT code (PAW, 480 eV, dipole correction) relaxed up to 6 Å on each side of the interface, and the same atoms of each slab alone, for up to three pairs of endings. The values are those of the pair with the highest work of separation less the cost of its two cuts, which is the potential's less what the bare slabs gain in DFT. Band edges are those of the unstrained bulk crystals in HSE06, plus any spin–orbit shift from r²SCAN in VASP, lined up by the atoms' potentials in each slab's middle, and followed to the interface along any field there.", "check_against_measurements": {"summary": "The valence offsets were compared with published measurements on 103 pairs, whatever face was measured, and the conduction offsets on 40, many of them derived from measured gaps. They were 0.91 and 0.93 eV off (root mean square). Half of the valence offsets were within 0.38 eV, but 19 missed by over 1 eV, and the worst by 3.9 eV. Sorted afterwards, those with a face that is said to be made neutral by a partly filled plane, or with a warning of a field, did no better than predicting no change, and those with a gap of over 6 eV were about 1.2 eV off. The work and the dipole are unchecked. About a fifth of the library was added after this comparison: most of its magnets, ordered alloys and semimetals, every crystal of over 24 atoms, and those with Pr, Nd or a noble gas.", "properties": {"valence offset": {"bar": "missed, with a mean error in a change of 0.92 eV, against a bar of 0.35 and 1.76 for predicting no change", "least_change_taken_as_resolved": "0.95 eV"}, "conduction offset": {"bar": "missed, with a mean error in a change of 0.70 eV, against a bar of 0.35 and 1.42 for predicting no change", "least_change_taken_as_resolved": "0.95 eV"}}}, "warnings": ["Only those faces of TaVO₅ that have small cells were tried, so it may have one of lower energy.", "Nothing tests how far the two crystals would react in time, or whether this interface could be grown. Other faces, endings or oxygen contents can give very different values."], "caution": "Some of these results are doubtful; see the notes after them.", "substrate": {"formula": "TaVO5", "space_group": "Pnma", "lattice_lengths_A": [11.886, 5.54, 6.951], "face": "(010)", "cells_in_the_ending": 1, "outer_planes_before_relaxing": "O₃, Ta₂V₂O₄ at 1.4 Å, O₆ at 2.8 Å (the cut goes through a plane of O₆, and leaves it partly filled, with O₃)", "on_the_relaxed_bare_face": "each element's outermost atom lies at a depth of 0.0 Å for O, 1.5 Å for V and 1.7 Å for Ta", "hse06_gap_eV": 3.5, "r2scan_rvv10_gap_without_spin_orbit_coupling_eV": 2.52, "spin_orbit_coupling_included": true, "bare_ionisation_energy_eV": 9.64, "bare_electron_affinity_eV": 6.15}, "film": {"formula": "MoTe2", "space_group": "P6_3/mmc", "lattice_lengths_A": [3.546, 3.546, 14.239], "face": "(0001)", "cells_in_the_ending": 1, "outer_planes_before_relaxing": "Te, Mo at 1.8 Å", "on_the_relaxed_bare_face": "each element's outermost atom lies at a depth of 0.0 Å for Te and 1.8 Å for Mo", "note": "The lattice lengths are the unstrained crystal's, and the bare levels the strained film's.", "hse06_gap_eV": 1.21, "r2scan_rvv10_gap_without_spin_orbit_coupling_eV": 0.9, "spin_orbit_coupling_included": true, "bare_ionisation_energy_eV": 5.03, "bare_electron_affinity_eV": 3.83}, "fit": "8 cells of MoTe₂(0001) on 1 of TaVO₅(010), with [11-20] along [001], in 82.6 Å² and 194 atoms; the film is strained by −2.0% and −3.2% in the plane and +2.3% along its normal", "values": {"valence_offset_eV": 3.26, "conduction_offset_eV": 0.97, "work_of_separation_J_per_m2": 0.26, "shortest_distance_across_A": 3.07, "interface_dipole_eV": -1.35, "alignment": "staggered (type II), with the lower conduction edge in TaVO₅ and the higher valence edge in MoTe₂"}, "standard_errors": {"valence_offset_eV": 0.2, "conduction_offset_eV": 0.2, "interface_dipole_eV": 0.2}, "definitions": {"valence_offset_eV": "The film's valence edge less the substrate's.", "conduction_offset_eV": "The film's conduction edge less the substrate's.", "work_of_separation_J_per_m2": "The energy to part the interface into two relaxed slabs, with the film still strained.", "shortest_distance_across_A": "The shortest distance between an atom of the substrate and one of the film.", "interface_dipole_eV": "How far joining raises the film's levels against the substrate's, from where a common vacuum level puts them.", "standard_errors": "Rough allowances for tied endings, a field in a slab, charge in r²SCAN's bands or a semimetal's gap on the k-mesh. They aren't statistical, and leave out the method's own error."}, "search": ["the learned potential PET-MAD, with D3's dispersion, relaxed 32 placings, and has a work of separation of 0.50 J/m² for this one", "TaVO₅ ends, before relaxing and in one cell of its face, in O₃, Ta₂V₂O₄ at 1.4 Å, O₆ at 2.8 Å (the cut goes through a plane of O₆, and leaves it partly filled, with O₃)", "MoTe₂ ends, before relaxing and in one cell of its face, in Te, Mo at 1.8 Å"], "other_endings": [], "bonding": "shortest distance across 3.07 Å (Te–O, the film's atom first); contacts within 1.17 times their covalent radii and 0.7 Å of both atoms' shortest: none", "structure": {"cell_A": [[6.951, 0.0, 0.0], [0.0, 11.886, 0.0], [0.0, 0.0, 60.48]], "symbols": "O O O Ta Ta V V O O O O O O O O O O Ta Ta V V O O O O O O O O O O Ta Ta V V O O O O O O O O O O Ta Ta V V O O O O O O O O O O Ta Ta V V O O O O O O O O O O Ta Ta V V O O O O O O O O O O Ta Ta V V O O O O O O O Te Mo Te Te Mo Te Te Mo Te Te Mo Te Te Mo Te Te Mo Te Te Mo Te Te Mo Te Te Mo Te Te Mo Te Te Mo Te Te Mo Te Te Mo Te Te Mo Te Te Mo Te Te Mo Te Te Mo Te Te Mo Te Te Mo Te Te Mo Te Te Mo Te Te Mo Te Te Mo Te Te Mo Te Te Mo Te Te Mo Te Te Mo Te Te Mo Te Te Mo Te Te Mo Te Te Mo Te Te Mo Te", "substrate_atoms": 98, "positions_from_the_learned_potential_A": [[5.65, 4.47, 7.01], [4.53, 10.28, 6.94], [3.22, 6.56, 6.61], [1.22, 0.95, 8.53], [2.49, 6.73, 8.16], [6.74, 4.22, 8.1], [3.51, 10.29, 8.13], [0.46, 2.47, 7.78], [2.83, 8.71, 8.33], [1.06, 5.39, 7.93], [2.18, 11.52, 7.64], [2.55, 1.63, 9.59], [0.97, 7.41, 9.61], [6.91, 0.14, 9.56], [3.63, 5.9, 9.44], [4.41, 10.78, 9.59], [5.96, 4.43, 9.66], [5.76, 11.17, 10.96], [4.68, 5.32, 10.91], [0.19, 7.84, 10.97], [3.41, 1.96, 11.11], [6.76, 9.56, 10.86], [3.6, 3.61, 11.12], [5.64, 6.99, 11.02], [4.86, 1.13, 11.12], [5.87, 4.49, 12.32], [4.56, 10.44, 12.32], [3.48, 5.94, 12.33], [0.0, 0.0, 12.33], [1.08, 7.39, 12.34], [2.4, 1.45, 12.34], [1.1, 0.69, 13.71], [2.38, 6.64, 13.71], [6.76, 4.11, 13.71], [3.67, 10.05, 13.71], [0.18, 2.42, 13.71], [3.3, 8.37, 13.71], [1.27, 4.99, 13.71], [2.21, 10.93, 13.71], [2.4, 1.45, 15.09], [1.08, 7.39, 15.09], [0.0, 0.0, 15.1], [3.48, 5.94, 15.1], [4.56, 10.44, 15.11], [5.87, 4.49, 15.11], [5.85, 11.19, 16.48], [4.57, 5.25, 16.48], [0.19, 7.78, 16.48], [3.28, 1.84, 16.48], [6.77, 9.46, 16.48], [3.65, 3.52, 16.48], [5.68, 6.9, 16.48], [4.74, 0.95, 16.48], [5.87, 4.49, 17.86], [4.56, 10.44, 17.86], [3.48, 5.94, 17.87], [0.0, 0.0, 17.87], [1.08, 7.39, 17.88], [2.4, 1.45, 17.88], [1.1, 0.69, 19.25], [2.38, 6.64, 19.25], [6.76, 4.11, 19.25], [3.67, 10.05, 19.25], [0.18, 2.42, 19.25], [3.3, 8.37, 19.25], [1.27, 4.99, 19.25], [2.21, 10.93, 19.25], [2.52, 1.47, 20.54], [1.15, 7.51, 20.73], [0.1, 0.07, 20.76], [3.42, 5.99, 20.74], [4.58, 10.52, 20.64], [5.83, 4.5, 20.62], [5.77, 11.23, 21.98], [4.66, 5.29, 22.02], [0.14, 7.86, 22.02], [3.41, 1.97, 21.85], [6.68, 9.55, 22.1], [3.53, 3.64, 21.93], [5.68, 6.95, 21.82], [4.91, 1.2, 21.91], [5.93, 4.27, 23.27], [4.38, 10.87, 23.36], [3.86, 5.99, 23.62], [6.9, 11.87, 23.54], [0.78, 7.41, 23.53], [2.45, 1.52, 23.29], [1.24, 0.84, 24.47], [2.38, 6.75, 24.52], [6.9, 4.12, 24.68], [3.58, 10.21, 24.74], [0.44, 2.36, 25.21], [2.93, 8.67, 24.31], [1.4, 5.0, 24.43], [2.27, 11.42, 25.34], [2.51, 6.76, 26.27], [4.63, 10.05, 25.93], [6.11, 4.75, 25.92], [0.76, 7.86, 53.87], [5.98, 8.85, 52.04], [0.76, 7.86, 50.21], [5.97, 8.85, 46.69], [0.76, 7.86, 44.86], [5.97, 8.85, 43.03], [0.77, 7.87, 39.42], [5.98, 8.85, 37.59], [0.77, 7.87, 35.76], [5.99, 8.84, 32.22], [0.78, 7.86, 30.39], [6.0, 8.83, 28.56], [5.98, 10.83, 53.87], [4.24, 11.82, 52.04], [5.98, 10.83, 50.21], [4.23, 11.82, 46.69], [5.97, 10.83, 44.86], [4.23, 11.82, 43.03], [5.98, 10.84, 39.42], [4.24, 11.83, 37.59], [5.98, 10.84, 35.76], [4.25, 11.81, 32.21], [5.99, 10.82, 30.39], [4.24, 11.82, 28.57], [4.24, 7.86, 53.87], [2.5, 8.85, 52.04], [4.24, 7.86, 50.21], [2.5, 8.85, 46.69], [4.23, 7.86, 44.86], [2.49, 8.85, 43.03], [4.24, 7.87, 39.42], [2.5, 8.85, 37.59], [4.24, 7.87, 35.76], [2.52, 8.85, 32.21], [4.25, 7.85, 30.39], [2.52, 8.85, 28.55], [2.5, 10.83, 53.87], [0.76, 11.82, 52.04], [2.5, 10.83, 50.21], [0.76, 11.82, 46.69], [2.49, 10.83, 44.86], [0.76, 11.82, 43.03], [2.5, 10.84, 39.42], [0.77, 11.83, 37.59], [2.5, 10.84, 35.76], [0.77, 11.81, 32.22], [2.5, 10.83, 30.39], [0.76, 11.81, 28.55], [0.76, 1.92, 53.87], [5.98, 2.9, 52.04], [0.76, 1.92, 50.21], [5.97, 2.9, 46.69], [0.76, 1.92, 44.86], [5.97, 2.9, 43.03], [0.77, 1.92, 39.42], [5.98, 2.91, 37.59], [0.77, 1.92, 35.76], [5.99, 2.89, 32.23], [0.77, 1.91, 30.4], [5.98, 2.91, 28.58], [5.98, 4.89, 53.87], [4.24, 5.88, 52.04], [5.98, 4.89, 50.21], [4.23, 5.87, 46.69], [5.97, 4.89, 44.86], [4.23, 5.87, 43.03], [5.98, 4.89, 39.42], [4.24, 5.88, 37.59], [5.98, 4.89, 35.76], [4.25, 5.88, 32.23], [5.99, 4.88, 30.42], [4.27, 5.86, 28.57], [4.24, 1.92, 53.87], [2.5, 2.9, 52.04], [4.24, 1.92, 50.21], [2.5, 2.9, 46.69], [4.23, 1.92, 44.86], [2.49, 2.9, 43.03], [4.24, 1.92, 39.42], [2.5, 2.91, 37.59], [4.24, 1.92, 35.76], [2.51, 2.9, 32.23], [4.24, 1.92, 30.41], [2.51, 2.9, 28.56], [2.5, 4.89, 53.87], [0.76, 5.88, 52.04], [2.5, 4.89, 50.21], [0.76, 5.87, 46.69], [2.49, 4.89, 44.86], [0.76, 5.87, 43.03], [2.5, 4.89, 39.42], [0.77, 5.88, 37.59], [2.5, 4.89, 35.76], [0.78, 5.87, 32.23], [2.52, 4.88, 30.4], [0.77, 5.86, 28.58]], "relaxed_positions_A": [[5.65, 4.47, 7.01], [4.53, 10.28, 6.94], [3.22, 6.56, 6.61], [1.22, 0.95, 8.53], [2.49, 6.73, 8.16], [6.74, 4.22, 8.1], [3.51, 10.29, 8.13], [0.46, 2.47, 7.78], [2.83, 8.71, 8.33], [1.06, 5.39, 7.93], [2.18, 11.52, 7.64], [2.55, 1.63, 9.59], [0.97, 7.41, 9.61], [6.91, 0.14, 9.56], [3.63, 5.9, 9.44], [4.41, 10.78, 9.59], [5.96, 4.43, 9.66], [5.76, 11.17, 10.96], [4.68, 5.32, 10.91], [0.19, 7.84, 10.97], [3.41, 1.96, 11.11], [6.76, 9.56, 10.86], [3.6, 3.61, 11.12], [5.64, 6.99, 11.02], [4.86, 1.13, 11.12], [5.87, 4.49, 12.32], [4.56, 10.44, 12.32], [3.48, 5.94, 12.33], [0.0, 0.0, 12.33], [1.08, 7.39, 12.34], [2.4, 1.45, 12.34], [1.1, 0.69, 13.71], [2.38, 6.64, 13.71], [6.76, 4.11, 13.71], [3.67, 10.05, 13.71], [0.18, 2.42, 13.71], [3.3, 8.37, 13.71], [1.27, 4.99, 13.71], [2.21, 10.93, 13.71], [2.4, 1.45, 15.09], [1.08, 7.39, 15.09], [0.0, 0.0, 15.1], [3.48, 5.94, 15.1], [4.56, 10.44, 15.11], [5.87, 4.49, 15.11], [5.85, 11.19, 16.48], [4.57, 5.25, 16.48], [0.19, 7.78, 16.48], [3.28, 1.84, 16.48], [6.77, 9.46, 16.48], [3.65, 3.52, 16.48], [5.68, 6.9, 16.48], [4.74, 0.95, 16.48], [5.87, 4.49, 17.86], [4.56, 10.44, 17.86], [3.48, 5.94, 17.87], [0.0, 0.0, 17.87], [1.08, 7.39, 17.88], [2.4, 1.45, 17.88], [1.1, 0.69, 19.25], [2.38, 6.64, 19.25], [6.76, 4.11, 19.25], [3.67, 10.05, 19.25], [0.18, 2.42, 19.25], [3.3, 8.37, 19.25], [1.27, 4.99, 19.25], [2.21, 10.93, 19.25], [2.51, 1.5, 20.51], [1.17, 7.49, 20.73], [0.1, 0.08, 20.74], [3.43, 5.97, 20.69], [4.58, 10.53, 20.63], [5.83, 4.49, 20.6], [5.76, 11.25, 21.99], [4.65, 5.28, 22.04], [0.13, 7.86, 22.0], [3.39, 1.97, 21.84], [6.67, 9.55, 22.04], [3.53, 3.64, 21.93], [5.67, 6.95, 21.78], [4.89, 1.2, 21.88], [5.91, 4.27, 23.22], [4.39, 10.87, 23.34], [3.84, 6.03, 23.58], [6.91, 11.87, 23.52], [0.72, 7.45, 23.52], [2.43, 1.49, 23.27], [1.23, 0.83, 24.49], [2.35, 6.77, 24.5], [6.9, 4.12, 24.65], [3.56, 10.21, 24.73], [0.44, 2.39, 25.17], [2.9, 8.69, 24.25], [1.38, 5.02, 24.36], [2.29, 11.42, 25.33], [2.49, 6.78, 26.23], [4.63, 10.0, 25.88], [6.11, 4.78, 25.85], [0.77, 7.86, 53.88], [5.98, 8.85, 52.06], [0.77, 7.86, 50.23], [5.97, 8.84, 46.71], [0.76, 7.86, 44.88], [5.97, 8.84, 43.05], [0.77, 7.86, 39.43], [5.98, 8.85, 37.6], [0.77, 7.86, 35.78], [5.99, 8.85, 32.22], [0.78, 7.86, 30.41], [6.0, 8.83, 28.57], [5.98, 10.83, 53.88], [4.24, 11.82, 52.06], [5.98, 10.83, 50.23], [4.24, 11.82, 46.71], [5.97, 10.83, 44.88], [4.23, 11.82, 43.05], [5.98, 10.84, 39.43], [4.25, 11.82, 37.6], [5.98, 10.84, 35.78], [4.25, 11.81, 32.23], [5.98, 10.83, 30.39], [4.25, 11.84, 28.57], [4.24, 7.86, 53.88], [2.5, 8.85, 52.06], [4.24, 7.86, 50.23], [2.5, 8.84, 46.71], [4.24, 7.86, 44.88], [2.5, 8.84, 43.05], [4.24, 7.86, 39.43], [2.51, 8.85, 37.6], [4.25, 7.86, 35.78], [2.52, 8.85, 32.22], [4.25, 7.86, 30.39], [2.51, 8.85, 28.57], [2.51, 10.83, 53.88], [0.77, 11.82, 52.06], [2.51, 10.83, 50.23], [0.76, 11.82, 46.71], [2.5, 10.83, 44.88], [0.76, 11.82, 43.05], [2.51, 10.84, 39.43], [0.77, 11.82, 37.6], [2.51, 10.84, 35.78], [0.77, 11.81, 32.22], [2.51, 10.84, 30.39], [0.76, 11.83, 28.57], [0.77, 1.92, 53.88], [5.98, 2.9, 52.06], [0.77, 1.92, 50.23], [5.97, 2.9, 46.71], [0.76, 1.91, 44.88], [5.97, 2.9, 43.05], [0.77, 1.92, 39.43], [5.98, 2.91, 37.6], [0.77, 1.92, 35.78], [5.99, 2.89, 32.25], [0.77, 1.92, 30.41], [5.98, 2.91, 28.59], [5.98, 4.89, 53.88], [4.24, 5.87, 52.06], [5.98, 4.89, 50.23], [4.24, 5.87, 46.71], [5.97, 4.89, 44.88], [4.23, 5.87, 43.05], [5.98, 4.89, 39.43], [4.25, 5.88, 37.6], [5.98, 4.89, 35.78], [4.25, 5.89, 32.24], [5.98, 4.88, 30.44], [4.27, 5.86, 28.58], [4.24, 1.92, 53.88], [2.5, 2.9, 52.06], [4.24, 1.92, 50.23], [2.5, 2.9, 46.71], [4.24, 1.91, 44.88], [2.5, 2.9, 43.05], [4.24, 1.92, 39.43], [2.51, 2.91, 37.6], [4.25, 1.92, 35.78], [2.51, 2.9, 32.24], [4.25, 1.92, 30.42], [2.51, 2.91, 28.58], [2.51, 4.89, 53.88], [0.77, 5.87, 52.06], [2.51, 4.89, 50.23], [0.76, 5.87, 46.71], [2.5, 4.89, 44.88], [0.76, 5.87, 43.05], [2.51, 4.89, 39.43], [0.77, 5.88, 37.6], [2.51, 4.89, 35.78], [0.78, 5.88, 32.25], [2.51, 4.9, 30.41], [0.76, 5.86, 28.59]], "largest_force_eV_per_A": 0.051}, "notes_on_the_results": {"warnings": ["TaVO₅'s bare levels, and so the dipole, are those of its partly filled plane, and may be far from a real surface's. So may the line-up, where the crystals hardly bond.", "In r²SCAN's narrower gaps the two crystals' bands overlap, so charge that passes between them may make the offsets too small.", "The joined cell has rearranged, moving an atom of O in TaVO₅ by 1.3 Å, and another search could end elsewhere.", "Alone, the slab of TaVO₅ has rearranged, moving an atom of O by 1.3 Å, much as in the joined cell. Its bare levels are that slab's, and the work is measured against it."]}, "run_times": ["structure search with the learned potential PET-MAD and D3 (194 atoms): 547 s on 16 vCPUs (AMD EPYC).", "r²SCAN+rVV10 potentials and edges of a bulk crystal in our DFT code, 2 runs (6 to 28 atoms): 4 to 12 s each on 16 vCPUs (AMD EPYC, Intel Xeon).", "HSE06 band edges of a bulk crystal in our DFT code (28 atoms): 8 s on 60 vCPUs (AMD EPYC).", "HSE06 band edges of a bulk crystal in our DFT code (6 atoms): 31 s on 16 vCPUs (Intel Xeon).", "r²SCAN+rVV10 relaxation of a slab in our DFT code, 3 runs (96 to 194 atoms): 46 to 742 s each on 16 vCPUs (AMD EPYC, Intel Xeon).", "r²SCAN+rVV10 single point of a slab in our DFT code, 3 runs (96 to 194 atoms): 76 to 439 s each on 16 vCPUs (AMD EPYC, Intel Xeon)."]}